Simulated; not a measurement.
{"film": "amorphous In–Ga–Zn oxide (In:Ga:Zn = 2:2:1)", "defect": "one added Cl", "series": "Added Cl atoms in amorphous In–Ga–Zn oxide (In:Ga:Zn = 2:2:1), from site to site", "method": "Plane-wave PAW DFT in our DFT code, at the one k-point (¼, ¼, ¼) and at the film's own fixed lattice. r²SCAN found the structures, with the middle of a smooth cutoff at 330 eV in the searches and then at 540 eV. HSE06, DD-PBE0 and HISS are single points at those structures, at 510 eV. DD-PBE0 has 1/ε∞ = 0.278 of exact exchange, by the film's calculated ε∞, and HISS is a double range-separated hybrid. An even number of electrons was relaxed without spin, and then tested for a lower magnetic state in r²SCAN, but not in the hybrids. \"HSE06, relaxed\" is no single point, but has each structure converged again in HSE06. At each charge DFT relaxed starting structures about the site. Where a first round of those gave a form of the wanted sort, with an even number of electrons, a learned potential proposed more. The lowest form of that sort was taken, which needn't be the lowest in the cell. Where hops were searched, it then settled, step by step, into any lower minimum that it reaches with its charge kept, either over less than 0.2 eV or, if that minimum is no hop away, by a way no higher than its lowest hop. The film wasn't annealed about it. Only the ion Cl⁻ was searched, between the film's atoms or in the place of an O that it pushes out. The first starts lay within about 3.5 Å of the chosen O, and were followed wherever they relaxed to. A hop moves the defect by over 1.5 Å, or changes which anions are bonded to each other. It keeps its charge all the way, and in r²SCAN has a barrier back of at least 0.15 eV. Ways on which the charge leaves for a band weren't aimed at, and don't count. A move of under 2.5 Å counts only if the ion both loses a metal and gains one. Changing places with an O was hardly searched. A hop may only cross the void that it's in, and leaving that can take several times as much, so the lowest doesn't show how mobile it is. A hop's barrier is r²SCAN's highest saddle over the start, with no zero-point energy or correction for images. Where it has several, those within 0.1 eV of that one were tested too, and some lower ones, as where its prefactor is large. Its rate adds the waiting time over any of them that lengthens the wait by a quarter or more in some method. An untested one may still be the slowest. A rate is along that one way, and counts no time in any minimum but the start. A hop's end may fall further. A single hop may be undone, so these aren't the activation energies of diffusion. Climbing-image nudged elastic bands (NEBs) ran towards the likeliest neighbouring minima. A saddle was sought at each hump, and any that converged was relaxed down both sides, until saddles, or NEBs with no hump, joined the two ends, or a few rounds had run. The lowest hops found are given, with each sort of end in turn. Rates are from harmonic transition-state theory with quantum modes and no thermal expansion, times Skodje and Truhlar's tunnelling factor for a parabolic barrier. A prefactor is one saddle's rate divided by exp(−barrier/kT), so it includes the zero-point energy, which the barrier leaves out. Every method's rate has r²SCAN's prefactor, in which any other mode within 15 cm⁻¹ of zero counts as 15. The modes are the whole cell's, at the lower cutoff. Structures and charges are r²SCAN's. A way that was still unjoined after a few rounds of NEBs was dropped, unless those put it under every joined hop, in which case more were run. In, Ga and Zn count as bonded to O, F or N within 2.65, 2.35 and 2.5 Å, and to Cl within 0.35 more. Two anions are bonded within 2.1 Å, or 2.3 with Cl. A metal's count of O leaves out an added O₂. Its bond to O is broken or made if it passes that length by 0.15 Å on both sides.", "film's_making": "The film is modelled by 8 cubic, periodic and stoichiometric cells of 168 atoms, with no surface and no hydrogen of their own. A learned potential cooled each from a melt, at 10 K/ps from 1,900 to 700 K, at no pressure. r²SCAN relaxed the cells to zero pressure, though a cube keeps a shear stress of about 1 GPa, and aged them: it put a vacancy (neutral, and +2) or a proton at each O, or a hydride beside each metal atom, relaxed, undid that and relaxed again, and kept any form that was over 0.04 eV lower with no O–O or metal–metal bond. A wider search can still find lower ones. A sputtered or ALD film isn't made so, and its structure may differ.", "known_errors": "At 14 sites of seven such defects in two compositions, r²SCAN's search was repeated with about twice the starts and paths. Two, of F and Cl in an O's place, found lower starts and hadn't ended. Of the others' 14 lowest barriers, eight stayed within 0.05 eV, and six fell, by 3 to 23%, so a lower hop is often missed. Converged again in cells four times as large, in r²SCAN at the lower cutoff, 13 barriers moved by 0.06 eV (root mean square; 4% of their mean), and one of them by about 20%. Another, which moves 26 atoms, didn't converge there. At the same structures, 94 r²SCAN barriers, none of them O₂'s, differed in VASP by 0.05 eV (root mean square; 4% of their mean), and the oxide ion's by 9%. Against the RPA at the same structures, 131 barriers of F, Cl, N₂ and the oxide ion differed by 8% in r²SCAN, 4% in HSE06, 5% in DD-PBE0 and 14% in HISS (root mean squares, over their mean of 1.3 eV). These defects' prefactors weren't tested, and nor was the harmonic approximation.", "lab_check": "We know of no measured barrier or rate that is surely this defect's, so these values are unchecked.", "cell": {"atoms": "In28 Ga28 Zn14 O98", "side_Å": 12.92, "film's_density_g/cm³": 5.88}, "site": "cell 1, site 134, an O that was chosen at random, apart from its cell's others", "charges": [{"charge": "−1", "start": {"it_is": "a chloride ion", "its_anions": [{"atom": "Cl", "its_metals_(and_how_many_O_each_has)": "In at 2.61 Å (5 O), In at 2.62 Å (5 O), In at 2.90 Å (5 O)", "Bader_charge_e": -0.69}]}, "search": "21 relaxations at neighbouring places, 26 NEBs and 15 saddles, some of which may be the same", "hops": [{"hop": "Cl moves to another place", "its_move_Å": 5.33, "its_metals": {"kept": "none", "lost": "In3", "gained": "InGa"}, "saddles_on_the_way": 1, "film's_change": {"furthest_move": "Cl by 5.33 Å", "move_over_0.5_Å": "1 Cl and 3 O", "bonds_broken": "1 In–O", "bonds_made": "1 In–O"}, "saddle": {"its_unstable_mode_moves_most": "Cl", "its_anions": [{"atom": "Cl", "its_metals_(and_how_many_O_each_has)": "Zn at 2.41 Å (4 O), In at 2.57 Å (5 O), Zn at 2.73 Å (4 O)", "Bader_charge_e": -0.66}], "atoms_within_3.5_Å_of_the_moving_Cl_xyz": "Cl 0.00 0.00 0.00; Zn 1.93 1.43 -0.02; In -1.06 1.91 -1.35; O 0.26 2.62 0.35; Zn -0.90 -2.50 0.60; O 0.94 -2.32 1.12; O -1.88 0.14 -2.12; O 2.76 -0.74 -0.36; Ga 1.73 -2.43 -0.52; O -2.60 -1.53 0.53; O -0.15 -3.18 -1.17; Ga -3.28 -0.61 -1.01; Ga -0.06 2.71 2.20; O -3.20 1.31 -0.50", "imaginary_wavenumber_cm⁻¹": 69}, "end": {"it_is": "a chloride ion", "its_anions": [{"atom": "Cl", "its_metals_(and_how_many_O_each_has)": "Ga at 2.37 Å (4 O), In at 2.56 Å (5 O)", "Bader_charge_e": -0.67}]}, "end_over_the_start_eV": {"r²SCAN": 0.48, "HSE06": 0.51, "DD-PBE0": 0.52, "HISS": 0.59, "HSE06, relaxed": 0.5}, "barrier_eV": {"r²SCAN": 1.44, "HSE06": 1.39, "DD-PBE0": 1.39, "HISS": 1.37, "HSE06, relaxed": 1.39}, "barrier's_range_across_methods": {"eV": 0.07, "percent_of_their_mean": 5}, "zero-point_change_eV": 0.02, "rates": {"100 °C": {"prefactor_THz": 1.5, "log10_of_the_rate_per_second": {"r²SCAN": -7.3, "HSE06": -6.6, "DD-PBE0": -6.5, "HISS": -6.3, "HSE06, relaxed": -6.5}, "range_in_decades": 1.0}, "250 °C": {"prefactor_THz": 1.8, "log10_of_the_rate_per_second": {"r²SCAN": -1.6, "HSE06": -1.2, "DD-PBE0": -1.1, "HISS": -0.9, "HSE06, relaxed": -1.1}, "range_in_decades": 0.7}, "400 °C": {"prefactor_THz": 2.0, "log10_of_the_rate_per_second": {"r²SCAN": 1.5, "HSE06": 1.9, "DD-PBE0": 1.9, "HISS": 2.1, "HSE06, relaxed": 1.9}, "range_in_decades": 0.6}}}, {"hop": "Cl moves to another place", "its_move_Å": 2.5, "its_metals": {"kept": "none", "lost": "In3", "gained": "Ga"}, "saddles_on_the_way": 1, "at_the_highest": "a rearrangement on the way", "film's_change": {"furthest_move": "O by 2.71 Å", "move_over_0.5_Å": "5 O, 1 Cl and 1 In", "bonds_broken": "2 In–O and 2 Ga–O", "bonds_made": "2 In–O and 1 Zn–O"}, "saddle": {"its_unstable_mode_moves_most": "O", "its_anions": [{"atom": "Cl", "its_metals_(and_how_many_O_each_has)": "Ga at 2.24 Å (3 O)", "Bader_charge_e": -0.64}], "moving_O's_metals": "In at 2.04 Å (5 O), Zn at 2.18 Å (5 O), In at 2.23 Å (5 O)", "atoms_within_3.5_Å_of_the_moving_O_xyz": "O 0.00 0.00 0.00; In -0.48 0.68 1.86; Zn 1.08 1.71 -0.80; In 1.93 -1.03 0.39; Ga -1.69 1.04 -1.51; O 0.62 2.39 1.07; O 1.53 0.38 -2.29; Cl -2.40 -1.08 -1.31; O -0.62 2.57 -1.53; O 1.43 -2.65 -0.80; O 2.97 0.61 1.15; O -1.11 -1.39 2.73; O 1.70 -1.70 2.37", "imaginary_wavenumber_cm⁻¹": 88}, "end": {"it_is": "a chloride ion", "its_anions": [{"atom": "Cl", "its_metals_(and_how_many_O_each_has)": "Ga at 2.20 Å (3 O)", "Bader_charge_e": -0.64}]}, "end_over_the_start_eV": {"r²SCAN": 1.4, "HSE06": 1.5, "DD-PBE0": 1.56, "HISS": 1.83, "HSE06, relaxed": 1.48}, "barrier_eV": {"r²SCAN": 1.6, "HSE06": 1.74, "DD-PBE0": 1.81, "HISS": 2.14, "HSE06, relaxed": 1.72}, "barrier's_range_across_methods": {"eV": 0.54, "percent_of_their_mean": 30}, "zero-point_change_eV": -0.11, "rates": {"100 °C": {"prefactor_THz": 390.0, "log10_of_the_rate_per_second": {"r²SCAN": -7.0, "HSE06": -8.9, "DD-PBE0": -9.9, "HISS": -14.3, "HSE06, relaxed": -8.6}, "range_in_decades": 7.4}, "250 °C": {"prefactor_THz": 250.0, "log10_of_the_rate_per_second": {"r²SCAN": -1.0, "HSE06": -2.3, "DD-PBE0": -3.1, "HISS": -6.2, "HSE06, relaxed": -2.2}, "range_in_decades": 5.3}, "400 °C": {"prefactor_THz": 210.0, "log10_of_the_rate_per_second": {"r²SCAN": 2.4, "HSE06": 1.3, "DD-PBE0": 0.7, "HISS": -1.7, "HSE06, relaxed": 1.4}, "range_in_decades": 4.1}}}], "barriers_of_the_other_hops_that_were_found,_in_r²SCAN_at_the_lower_cutoff_eV": [1.96, 2.61]}], "note_on_the_runs": "A run of rough relaxations has up to four, with the time of all and the steps of the longest.", "run_times": ["rough r²SCAN relaxations of a search, in our DFT code, 6 runs (169 atoms): 597 to 1,499 s each on 4 vCPUs (AMD EPYC, Intel Xeon).", "rough r²SCAN bands, with their saddles and descents, in our DFT code, 26 runs (169 atoms): 301 to 5,141 s each on 4 vCPUs (AMD EPYC, Intel Xeon).", "r²SCAN saddle search and single point, in our DFT code, 2 runs (169 atoms): 332 s each on 8 vCPUs (Intel Xeon).", "single points in HSE06, DD-PBE0, HISS, with the search for lower states, in our DFT code, 3 runs (169 atoms): 643 to 1,369 s each on 16 vCPUs (AMD EPYC, Intel Xeon).", "HSE06 saddle search and single point, in our DFT code (169 atoms): 39 s on one H100.", "r²SCAN relaxation and single point, in our DFT code, 2 runs (169 atoms): 151 to 319 s each on 8 vCPUs (AMD EPYC, Intel Xeon).", "single points in HSE06, DD-PBE0, HISS, with the search for lower states, in our DFT code (169 atoms): 46 s on one H100.", "HSE06 relaxation and single point, in our DFT code, 2 runs (169 atoms): 441 to 463 s each on 16 vCPUs (AMD EPYC).", "the whole cell's rough r²SCAN force constants, by finite differences, in our DFT code, 2 runs (169 atoms): 14,208 to 17,063 s each on 4 vCPUs (AMD EPYC, Intel Xeon).", "HSE06 saddle search and single point, in our DFT code (169 atoms): 1,466 s on 16 vCPUs (AMD EPYC).", "the whole cell's rough r²SCAN force constants, by finite differences, in our DFT code (169 atoms): 192 s on one H100."]}